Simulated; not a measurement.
{"formula": "Ba2AuGa5", "space_group": "Cmcm", "property": "Bader charges", "method": {"name": "r²SCAN, with Bader's analysis of the density", "program": "our DFT code", "known_error": "In our tests on over 100 crystals, our DFT code's and VASP's mean charges of an element differed by 0.01 e in the median, and by about 0.3 e at most, in perchlorates, where our DFT code's match a calculation with all the electrons."}, "notes": ["Sites are numbered by element in the order of the structure's list, and are given only where an element's atoms differ by 0.05 e or more.", "A Bader charge is not an oxidation state: in a salt it's usually smaller, and in an alloy it also counts how the atoms share the space.", "Our own script averages the atoms' charges, and gives any maximum of the density on a bond between two like atoms of a non-metal or metalloid to those atoms.", "Electrons between the atoms, as in an electride, count as an atom's unless the density has a maximum there.", "The values leave out spin–orbit coupling."], "caution": "The crystal's structure or ground state is in some doubt; see the notes after the results.", "structure": {"cell": {"a": 4.391, "b": 19.898, "c": 9.298}, "sites": [["Ba", "4a", 0, 0, 0], ["Ba", "4c", 0, 0.2131, 0.25], ["Au", "4c", 0, 0.5702, 0.25], ["Ga", "4c", 0, 0.4256, 0.25], ["Ga", "8f", 0, 0.1654, 0.6155], ["Ga", "8f", 0, 0.3656, 0.5043]], "relaxed_in": "r²SCAN", "starting_structure": "a guess, made by putting other elements into a known structure and scaling its cell"}, "values": {"mean_charges_e": {"Ba": 1.27, "Au": -1.02, "Ga": -0.3}, "charges_of_unlike_sites_e": {"Ga1": -0.22, "Ga2": -0.36, "Ga3": -0.29}, "mean_basin_volumes_Å3": {"Ba": 27.1, "Au": 32.2, "Ga": 23.3}}, "ground_state": {"method": "r²SCAN", "program": "our DFT code", "energy_above_hull_meV_per_atom": 44, "magnetic_order": "none"}, "notes_on_the_results": {"notes": ["The remaining notes are on the crystal's structure and ground state.", "The crystal's relaxation moved far from the starting structure."]}, "run_times": {"this_property": ["Our DFT code, r²SCAN single point with Bader charges (16 atoms, 240 k-points): 26 s on 16 vCPUs (Intel Xeon)."]}}